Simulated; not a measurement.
{"material": "Fddd TiSi₂(010) on P6₃mc InN(11-20)", "family": "metals on semiconductors and insulators", "design": {"substrate": "InN", "film": "TiSi2", "fit": 1}, "method": "One abrupt interface between two stoichiometric slabs in vacuum, at 0 K, with the film strained to the substrate. Indices are on the axes of each space group's standard setting. Each crystal was relaxed beforehand in r²SCAN+rVV10 in VASP. The learned potential PET-MAD ranked its faces and endings, and with D3 chose the arrangement, and but for magnetic metals and some other magnets set the film's thinning and inner displacements and each slab's far face, which DFT holds as they are. r²SCAN+rVV10 in our DFT code (PAW, 480 eV, dipole correction) relaxed up to 6 Å on each side of the interface, and the same atoms of each slab alone, for up to three pairs of endings. The values are those of the pair with the highest work of separation less the cost of its two cuts, which is the potential's less what the bare slabs gain in DFT. Band edges are those of the unstrained bulk crystals in HSE06, plus any spin–orbit shift from r²SCAN in VASP, lined up by the atoms' potentials in each slab's middle, and followed to the interface along any field there.", "check_against_measurements": {"summary": "The barriers were compared with published measurements on 249 pairs, whatever face was measured and with a pair's two barriers related by its measured gap, and were 0.45 eV off for electrons and 0.53 for holes (root mean square), with the largest misses on wide gaps. Their differences between two substrates under one metal beat predicting none, though for electrons only narrowly without the gaps of over 5 eV, but those between two metals on one substrate didn't: they were 0.44 eV off against 0.38, though 70% of those measured at 0.2 eV or more had the right sign. The works were compared with those of 62 pairs, mostly from liquid drops on ceramics or glass and then raised by 28% (the median by which the solid metals' calculated surface energies exceed their liquids' measured surface tensions), and were 0.76 J/m² too high on average, most of all on nitrides, SiC and diamond, and their differences were worse than predicting none (1.04 against 0.54 J/m²). The dipole is unchecked. Where two metals' barriers were calculated to differ by 0.65 eV or more, the measured difference was typically a third of that, so a ranking of metals is the calculation's, and may not hold in real contacts. The 25 electron barriers that were calculated at 0.6 eV or less, with 1.5 eV or more for holes, were 0.5 eV too low on average. About a fifth of the library was added after this comparison: most of its magnets, ordered alloys and semimetals, every crystal of over 24 atoms, and those with Pr, Nd or a noble gas. Eleven electron barriers with those metals, seven of them Cr's, were then 0.77 eV off, or 0.43 without Cr on BN, which was 2.2 eV too low. Three more were stopped unfinished.", "properties": {"electron barrier": {"bar": "missed, with an error in a change of substrate of 0.63 eV, against a bar of 0.40 and 1.31 for predicting no change", "least_change_taken_as_resolved": "0.65 eV"}, "hole barrier": {"bar": "missed, with an error in a change of substrate of 0.80 eV, against a bar of 0.40 and 1.71 for predicting no change", "least_change_taken_as_resolved": "0.8 eV"}}, "failed": {"a barrier's change between two metals on one substrate": "an error of 0.44 eV, against a bar of 0.40 and 0.38 for predicting no change", "work of separation": "an error in a change of 1.04 J/m², against a bar of 0.45 and 0.54 for predicting no change"}}, "known_limit": "Against measurements of liquid metals on crystals with a gap, this method's works of separation did worse than predicting no change. They are those of ideal, clean faces, and can be many times the measured ones, above all on diamond, SiC and nitrides.", "warnings": ["Nothing tests how far the two crystals would react in time, or whether this interface could be grown. Other faces, endings or oxygen contents can give very different values."], "caution": "Some of these results are doubtful; see the notes after them.", "substrate": {"formula": "InN", "space_group": "P6_3mc", "lattice_lengths_A": [3.54, 3.54, 5.723], "face": "(11-20)", "cells_in_the_ending": 1, "outer_planes_before_relaxing": "In₂N₂, In₂N₂ at 1.8 Å", "on_the_relaxed_bare_face": "each element's outermost atom lies at a depth of 0.0 Å for N and 0.2 Å for In", "hse06_gap_eV": 0.68, "r2scan_rvv10_gap_without_spin_orbit_coupling_eV": 0.04, "spin_orbit_coupling_included": true, "bare_ionisation_energy_eV": 5.95, "bare_electron_affinity_eV": 5.27}, "film": {"formula": "TiSi2", "space_group": "Fddd", "lattice_lengths_A": [4.777, 8.226, 8.508], "face": "(010)", "cells_in_the_ending": 1, "outer_planes_before_relaxing": "Si, Ti at 0.7 Å, Si at 1.4 Å, Si at 2.1 Å", "on_the_relaxed_bare_face": "each element's outermost atom lies at a depth of 0.0 Å for Si and 0.6 Å for Ti", "note": "The lattice lengths are the unstrained crystal's, and the bare levels the strained film's.", "bare_work_function_eV": 4.28}, "fit": "5 cells of TiSi₂(010) on 3 of InN(11-20), with [301] along [1-101], in 105.3 Å² and 246 atoms; the film is strained by +4.4% and −0.8% in the plane and −0.5% along its normal", "values": {"electron_barrier_eV": -0.92, "hole_barrier_eV": 1.61, "work_of_separation_J_per_m2": 2.52, "shortest_distance_across_A": 1.72, "interface_dipole_eV": -0.07}, "standard_errors": {"electron_barrier_eV": 0.92, "hole_barrier_eV": 0.92, "interface_dipole_eV": 0.92}, "definitions": {"electron_barrier_eV": "The substrate's conduction edge less the Fermi level.", "hole_barrier_eV": "The Fermi level less the substrate's valence edge.", "work_of_separation_J_per_m2": "The energy to part the interface into two relaxed slabs, with the film still strained.", "shortest_distance_across_A": "The shortest distance between an atom of the substrate and one of the film.", "interface_dipole_eV": "How far joining raises the film's levels against the substrate's, from where a common vacuum level puts them.", "standard_errors": "Rough allowances for tied endings, a field in a slab, charge in r²SCAN's bands or a semimetal's gap on the k-mesh. They aren't statistical, and leave out the method's own error."}, "search": ["the learned potential PET-MAD, with D3's dispersion, relaxed 32 placings, and has a work of separation of 2.65 J/m² for this one", "InN ends, before relaxing and in one cell of its face, in In₂N₂, In₂N₂ at 1.8 Å", "TiSi₂ ends, before relaxing and in one cell of its face, in Si, Ti at 0.7 Å, Si at 1.4 Å, Si at 2.1 Å"], "other_endings": [], "bonding": "shortest distance across 1.72 Å (Si–N, the film's atom first); contacts within 1.17 times their covalent radii and 0.7 Å of both atoms' shortest: Si–N 3.8 per nm² at 1.72–1.83 Å, Ti–N 3.8 per nm² at 1.96–2.28 Å, Si–In 0.9 per nm² at 2.59 Å, Ti–In 2.8 per nm² at 2.81–2.95 Å", "structure": {"cell_A": [[5.723, 6.132, 0.0], [-11.446, 6.132, 0.0], [0.0, 0.0, 48.0]], "symbols": "In In N N In In N N In In N N In In N N In In N N In In N N In In N N In In N N In In N N In In N N In In N N In In N N In In N N In In N N In In N N In In N N In In N N In In N N In In N N In In N N In In N N In In N N In In N N In In N N In In N N In In N N In In N N In In N N In In N N In In N N In In N N In In N N In In N N In In N N In In N N In In N N In In N N In In N N In In N N Si Ti Si Si Ti Si Si Ti Si Si Ti Si Si Ti Si Si Ti Si Si Ti Si Si Ti Si Si Ti Si Si Ti Si Si Ti Si Si Ti Si Si Ti Si Si Ti Si Si Ti Si Si Ti Si Si Ti Si Si Ti Si Si Ti Si Si Ti Si Si Ti Si Si Ti Si Si Ti Si Si Ti Si Si Ti Si Si Ti Si Si Ti Si Si Ti Si Si Ti Si Si Ti Si", "substrate_atoms": 156, "positions_from_the_learned_potential_A": [[-5.85, 10.01, 7.24], [-2.99, 8.38, 7.24], [-2.15, 10.26, 6.99], [-5.01, 8.13, 6.99], [-5.71, 7.13, 8.74], [-8.57, 5.14, 8.74], [-2.15, 7.16, 8.79], [-5.01, 11.23, 8.79], [-5.72, 10.21, 10.58], [-2.86, 8.19, 10.58], [-2.17, 10.23, 10.54], [-5.03, 8.16, 10.54], [-5.71, 7.15, 12.32], [-8.57, 5.11, 12.32], [-2.16, 7.15, 12.32], [-5.02, 11.24, 12.32], [-5.71, 10.22, 14.09], [-2.85, 8.18, 14.09], [-2.16, 10.22, 14.09], [-5.02, 8.18, 14.09], [-5.71, 7.15, 15.86], [-8.57, 5.11, 15.86], [-2.16, 7.15, 15.86], [-5.02, 11.24, 15.86], [-5.71, 10.22, 17.63], [-2.85, 8.18, 17.63], [-2.16, 10.22, 17.63], [-5.02, 8.18, 17.63], [-5.71, 7.15, 19.4], [-8.57, 5.11, 19.4], [-2.16, 7.15, 19.4], [-5.02, 11.24, 19.4], [-5.71, 10.22, 21.17], [-2.85, 8.18, 21.17], [-2.16, 10.22, 21.17], [-5.02, 8.18, 21.17], [-5.71, 7.15, 22.94], [-8.57, 5.11, 22.94], [-2.16, 7.15, 22.94], [-5.02, 11.24, 22.94], [-5.71, 10.25, 24.75], [-2.92, 8.23, 24.63], [-2.14, 10.24, 24.77], [-5.07, 8.19, 24.74], [-5.77, 7.18, 26.49], [-8.44, 5.1, 26.57], [-2.29, 7.21, 26.43], [-4.89, 11.14, 26.56], [-5.34, 10.34, 28.55], [-3.12, 8.1, 28.19], [-7.48, 4.06, 28.58], [-5.35, 8.17, 28.43], [-0.12, 3.88, 7.24], [-8.71, 8.38, 7.24], [3.57, 4.13, 6.99], [0.71, 2.0, 6.99], [0.01, 0.99, 8.74], [2.87, 5.14, 8.74], [-7.88, 7.16, 8.79], [0.71, 5.1, 8.79], [0.0, 4.08, 10.58], [-8.58, 8.19, 10.58], [3.56, 4.1, 10.54], [0.7, 2.03, 10.54], [0.01, 1.02, 12.32], [2.87, 5.11, 12.32], [-7.88, 7.15, 12.32], [0.7, 5.11, 12.32], [0.01, 4.09, 14.09], [-8.57, 8.18, 14.09], [3.57, 4.09, 14.09], [0.7, 2.04, 14.09], [0.01, 1.02, 15.86], [2.87, 5.11, 15.86], [-7.88, 7.15, 15.86], [0.7, 5.11, 15.86], [0.01, 4.09, 17.63], [-8.57, 8.18, 17.63], [3.57, 4.09, 17.63], [0.7, 2.04, 17.63], [0.01, 1.02, 19.4], [2.87, 5.11, 19.4], [-7.88, 7.15, 19.4], [0.7, 5.11, 19.4], [0.01, 4.09, 21.17], [-8.57, 8.18, 21.17], [3.57, 4.09, 21.17], [0.7, 2.04, 21.17], [0.01, 1.02, 22.94], [2.87, 5.11, 22.94], [-7.88, 7.15, 22.94], [0.7, 5.11, 22.94], [-0.01, 4.01, 24.64], [-8.57, 8.17, 24.71], [3.56, 4.09, 24.76], [0.72, 1.99, 24.8], [0.16, 0.94, 26.61], [2.75, 5.15, 26.43], [-7.91, 7.2, 26.53], [0.58, 5.15, 26.35], [-0.28, 4.59, 28.22], [-8.25, 8.23, 28.43], [3.09, 4.47, 28.47], [1.06, 1.51, 28.66], [-5.85, 3.88, 7.24], [-2.99, 2.25, 7.24], [-2.15, 4.13, 6.99], [0.71, 8.13, 6.99], [0.01, 7.13, 8.74], [-2.85, 5.14, 8.74], [3.57, 7.16, 8.79], [-5.01, 5.1, 8.79], [-5.72, 4.08, 10.58], [-2.86, 2.05, 10.58], [-2.17, 4.1, 10.54], [0.7, 8.16, 10.54], [0.01, 7.15, 12.32], [-2.85, 5.11, 12.32], [3.57, 7.15, 12.32], [-5.02, 5.11, 12.32], [-5.71, 4.09, 14.09], [-2.85, 2.04, 14.09], [-2.16, 4.09, 14.09], [0.7, 8.18, 14.09], [0.01, 7.15, 15.86], [-2.85, 5.11, 15.86], [3.57, 7.15, 15.86], [-5.02, 5.11, 15.86], [-5.71, 4.09, 17.63], [-2.85, 2.04, 17.63], [-2.16, 4.09, 17.63], [0.7, 8.18, 17.63], [0.01, 7.15, 19.4], [-2.85, 5.11, 19.4], [3.57, 7.15, 19.4], [-5.02, 5.11, 19.4], [-5.71, 4.09, 21.17], [-2.85, 2.04, 21.17], [-2.16, 4.09, 21.17], [0.7, 8.18, 21.17], [0.01, 7.15, 22.94], [-2.85, 5.11, 22.94], [3.57, 7.15, 22.94], [-5.02, 5.11, 22.94], [-5.71, 4.12, 24.7], [-2.82, 2.04, 24.69], [-2.17, 4.08, 24.71], [0.74, 8.24, 24.65], [-0.12, 7.2, 26.25], [-2.91, 5.14, 26.38], [3.7, 7.12, 26.39], [-5.05, 5.14, 26.51], [-5.21, 4.14, 28.41], [-2.74, 1.8, 28.24], [-2.46, 3.99, 28.24], [0.79, 8.1, 28.0], [2.61, 4.87, 41.01], [-5.62, 10.04, 40.42], [4.2, 5.87, 39.59], [-7.9, 9.47, 39.23], [1.84, 5.2, 38.44], [-5.58, 10.1, 37.69], [4.13, 5.81, 37.12], [-7.89, 9.49, 36.43], [1.84, 5.2, 35.7], [-5.6, 10.1, 35.11], [4.12, 5.8, 34.36], [-7.9, 9.47, 33.66], [1.84, 5.18, 33.11], [-5.64, 10.07, 32.37], [-0.47, 4.63, 31.69], [-7.85, 9.32, 31.15], [1.79, 5.09, 30.33], [3.99, 5.75, 29.27], [-0.82, 8.55, 41.01], [2.4, 7.59, 40.42], [-4.96, 3.42, 39.59], [0.11, 7.02, 39.23], [-1.6, 8.88, 38.44], [2.43, 7.64, 37.69], [-5.03, 3.35, 37.12], [0.12, 7.04, 36.43], [-1.59, 8.88, 35.7], [2.41, 7.65, 35.11], [-5.01, 3.37, 34.38], [0.14, 7.05, 33.81], [-1.58, 8.9, 33.13], [2.43, 7.69, 32.43], [-3.92, 8.2, 31.59], [0.2, 7.06, 31.43], [-1.54, 8.95, 30.39], [0.24, 6.98, 29.17], [-9.98, 6.1, 41.01], [-6.76, 5.14, 40.42], [-8.39, 7.1, 39.59], [-3.33, 10.7, 39.23], [-10.75, 6.43, 38.44], [-6.73, 5.19, 37.69], [-8.46, 7.03, 37.12], [-3.31, 10.72, 36.43], [-10.75, 6.42, 35.7], [-6.74, 5.2, 35.11], [-8.47, 7.02, 34.39], [-3.31, 10.71, 33.67], [-10.75, 6.42, 33.12], [-6.76, 5.17, 32.3], [4.1, 5.79, 31.61], [-3.48, 10.58, 31.19], [-10.75, 6.39, 30.26], [-7.69, 5.45, 29.72], [-1.96, 3.64, 41.01], [1.25, 2.68, 40.42], [-0.38, 4.64, 39.59], [-1.04, 2.12, 39.23], [-2.74, 3.98, 38.44], [1.28, 2.74, 37.69], [-0.45, 4.58, 37.12], [-1.02, 2.13, 36.43], [-2.73, 3.97, 35.7], [1.27, 2.74, 35.11], [-0.44, 4.59, 34.39], [-1.0, 2.14, 33.66], [-2.73, 4.01, 33.15], [1.26, 2.74, 32.32], [-4.95, 3.39, 31.51], [-1.15, 2.1, 31.18], [-2.68, 4.13, 30.18], [0.63, 2.79, 29.79], [-5.4, 7.32, 41.01], [-2.18, 6.36, 40.42], [-3.81, 8.32, 39.59], [-4.47, 5.79, 39.23], [-6.18, 7.65, 38.44], [-2.15, 6.42, 37.69], [-3.89, 8.26, 37.12], [-4.45, 5.81, 36.43], [-6.17, 7.65, 35.7], [-2.16, 6.42, 35.11], [-3.89, 8.26, 34.36], [-4.46, 5.8, 33.63], [-6.19, 7.61, 33.11], [-2.15, 6.46, 32.43], [-8.5, 7.02, 31.72], [-4.47, 5.8, 31.05], [-6.14, 7.55, 30.2], [-2.05, 6.54, 29.91]], "relaxed_positions_A": [[-5.85, 10.01, 7.24], [-2.99, 8.38, 7.24], [-2.15, 10.26, 6.99], [-5.01, 8.13, 6.99], [-5.71, 7.13, 8.74], [-8.57, 5.14, 8.74], [-2.15, 7.16, 8.79], [-5.01, 11.23, 8.79], [-5.72, 10.21, 10.58], [-2.86, 8.19, 10.58], [-2.17, 10.23, 10.54], [-5.03, 8.16, 10.54], [-5.71, 7.15, 12.32], [-8.57, 5.11, 12.32], [-2.16, 7.15, 12.32], [-5.02, 11.24, 12.32], [-5.71, 10.22, 14.09], [-2.85, 8.18, 14.09], [-2.16, 10.22, 14.09], [-5.02, 8.18, 14.09], [-5.71, 7.15, 15.86], [-8.57, 5.11, 15.86], [-2.16, 7.15, 15.86], [-5.02, 11.24, 15.86], [-5.71, 10.22, 17.63], [-2.85, 8.18, 17.63], [-2.16, 10.22, 17.63], [-5.02, 8.18, 17.63], [-5.71, 7.15, 19.4], [-8.57, 5.11, 19.4], [-2.16, 7.15, 19.4], [-5.02, 11.24, 19.4], [-5.71, 10.22, 21.17], [-2.85, 8.18, 21.17], [-2.16, 10.22, 21.17], [-5.02, 8.18, 21.17], [-5.71, 7.15, 22.94], [-8.57, 5.11, 22.94], [-2.16, 7.15, 22.94], [-5.02, 11.24, 22.94], [-5.71, 10.25, 24.76], [-2.91, 8.22, 24.65], [-2.14, 10.24, 24.76], [-5.06, 8.19, 24.73], [-5.75, 7.17, 26.49], [-8.45, 5.09, 26.59], [-2.26, 7.2, 26.43], [-4.9, 11.14, 26.56], [-5.38, 10.33, 28.54], [-3.07, 8.12, 28.2], [-7.53, 4.06, 28.53], [-5.3, 8.15, 28.41], [-0.12, 3.88, 7.24], [-8.71, 8.38, 7.24], [3.57, 4.13, 6.99], [0.71, 2.0, 6.99], [0.01, 0.99, 8.74], [2.87, 5.14, 8.74], [-7.88, 7.16, 8.79], [0.71, 5.1, 8.79], [0.0, 4.08, 10.58], [-8.58, 8.19, 10.58], [3.56, 4.1, 10.54], [0.7, 2.03, 10.54], [0.01, 1.02, 12.32], [2.87, 5.11, 12.32], [-7.88, 7.15, 12.32], [0.7, 5.11, 12.32], [0.01, 4.09, 14.09], [-8.57, 8.18, 14.09], [3.57, 4.09, 14.09], [0.7, 2.04, 14.09], [0.01, 1.02, 15.86], [2.87, 5.11, 15.86], [-7.88, 7.15, 15.86], [0.7, 5.11, 15.86], [0.01, 4.09, 17.63], [-8.57, 8.18, 17.63], [3.57, 4.09, 17.63], [0.7, 2.04, 17.63], [0.01, 1.02, 19.4], [2.87, 5.11, 19.4], [-7.88, 7.15, 19.4], [0.7, 5.11, 19.4], [0.01, 4.09, 21.17], [-8.57, 8.18, 21.17], [3.57, 4.09, 21.17], [0.7, 2.04, 21.17], [0.01, 1.02, 22.94], [2.87, 5.11, 22.94], [-7.88, 7.15, 22.94], [0.7, 5.11, 22.94], [-0.0, 4.02, 24.66], [-8.56, 8.17, 24.72], [3.56, 4.09, 24.75], [0.72, 1.99, 24.79], [0.16, 0.94, 26.61], [2.78, 5.15, 26.44], [-7.9, 7.18, 26.52], [0.6, 5.17, 26.35], [-0.25, 4.61, 28.24], [-8.25, 8.21, 28.43], [3.23, 4.4, 28.42], [1.06, 1.51, 28.62], [-5.85, 3.88, 7.24], [-2.99, 2.25, 7.24], [-2.15, 4.13, 6.99], [0.71, 8.13, 6.99], [0.01, 7.13, 8.74], [-2.85, 5.14, 8.74], [3.57, 7.16, 8.79], [-5.01, 5.1, 8.79], [-5.72, 4.08, 10.58], [-2.86, 2.05, 10.58], [-2.17, 4.1, 10.54], [0.7, 8.16, 10.54], [0.01, 7.15, 12.32], [-2.85, 5.11, 12.32], [3.57, 7.15, 12.32], [-5.02, 5.11, 12.32], [-5.71, 4.09, 14.09], [-2.85, 2.04, 14.09], [-2.16, 4.09, 14.09], [0.7, 8.18, 14.09], [0.01, 7.15, 15.86], [-2.85, 5.11, 15.86], [3.57, 7.15, 15.86], [-5.02, 5.11, 15.86], [-5.71, 4.09, 17.63], [-2.85, 2.04, 17.63], [-2.16, 4.09, 17.63], [0.7, 8.18, 17.63], [0.01, 7.15, 19.4], [-2.85, 5.11, 19.4], [3.57, 7.15, 19.4], [-5.02, 5.11, 19.4], [-5.71, 4.09, 21.17], [-2.85, 2.04, 21.17], [-2.16, 4.09, 21.17], [0.7, 8.18, 21.17], [0.01, 7.15, 22.94], [-2.85, 5.11, 22.94], [3.57, 7.15, 22.94], [-5.02, 5.11, 22.94], [-5.71, 4.12, 24.72], [-2.81, 2.04, 24.71], [-2.16, 4.09, 24.69], [0.74, 8.24, 24.64], [-0.1, 7.22, 26.28], [-2.9, 5.13, 26.39], [3.7, 7.13, 26.4], [-5.04, 5.14, 26.5], [-5.25, 4.19, 28.45], [-2.72, 1.82, 28.25], [-2.39, 3.99, 28.2], [0.79, 8.16, 28.01], [2.58, 4.86, 41.1], [-5.65, 10.03, 40.52], [4.16, 5.86, 39.69], [-7.94, 9.46, 39.33], [1.8, 5.19, 38.54], [-5.62, 10.09, 37.78], [4.09, 5.79, 37.22], [-7.92, 9.48, 36.53], [1.81, 5.19, 35.8], [-5.63, 10.09, 35.21], [4.09, 5.81, 34.41], [-7.94, 9.47, 33.7], [1.79, 5.18, 33.14], [-5.65, 10.06, 32.43], [-0.49, 4.6, 31.7], [-7.85, 9.29, 31.16], [1.78, 5.08, 30.33], [3.99, 5.73, 29.28], [-0.86, 8.54, 41.1], [2.36, 7.58, 40.52], [-4.99, 3.41, 39.69], [0.07, 7.01, 39.33], [-1.63, 8.87, 38.54], [2.39, 7.63, 37.78], [-5.07, 3.34, 37.22], [0.09, 7.03, 36.53], [-1.63, 8.87, 35.8], [2.38, 7.64, 35.21], [-5.05, 3.36, 34.44], [0.1, 7.04, 33.87], [-1.6, 8.9, 33.16], [2.41, 7.66, 32.46], [-3.93, 8.23, 31.63], [0.16, 7.09, 31.45], [-1.56, 8.96, 30.43], [0.39, 6.98, 29.18], [-10.01, 6.08, 41.1], [-6.8, 5.13, 40.52], [-8.43, 7.09, 39.69], [-3.36, 10.69, 39.33], [-10.79, 6.42, 38.54], [-6.77, 5.18, 37.78], [-8.5, 7.02, 37.22], [-3.35, 10.7, 36.53], [-10.78, 6.41, 35.8], [-6.78, 5.19, 35.21], [-8.5, 7.03, 34.46], [-3.33, 10.72, 33.74], [-10.78, 6.41, 33.16], [-6.77, 5.16, 32.34], [4.08, 5.77, 31.62], [-3.5, 10.63, 31.22], [-10.79, 6.39, 30.27], [-7.67, 5.44, 29.73], [-2.0, 3.63, 41.1], [1.22, 2.67, 40.52], [-0.41, 4.63, 39.69], [-1.07, 2.11, 39.33], [-2.78, 3.97, 38.54], [1.25, 2.73, 37.78], [-0.49, 4.57, 37.22], [-1.06, 2.12, 36.53], [-2.77, 3.96, 35.8], [1.23, 2.73, 35.21], [-0.48, 4.59, 34.46], [-1.03, 2.14, 33.71], [-2.77, 3.99, 33.2], [1.24, 2.7, 32.33], [-4.95, 3.38, 31.53], [-1.18, 2.15, 31.15], [-2.7, 4.15, 30.13], [0.65, 2.77, 29.77], [-5.44, 7.31, 41.1], [-2.22, 6.35, 40.52], [-3.85, 8.31, 39.69], [-4.51, 5.78, 39.33], [-6.21, 7.64, 38.54], [-2.19, 6.41, 37.78], [-3.92, 8.25, 37.22], [-4.49, 5.8, 36.53], [-6.21, 7.64, 35.8], [-2.2, 6.41, 35.21], [-3.92, 8.27, 34.4], [-4.5, 5.8, 33.68], [-6.23, 7.61, 33.17], [-2.18, 6.46, 32.48], [-8.52, 6.98, 31.74], [-4.48, 5.79, 31.07], [-6.1, 7.53, 30.14], [-1.97, 6.55, 29.94]], "largest_force_eV_per_A": 0.062}, "notes_on_the_results": {"warnings": ["r²SCAN all but closes InN's gap, so its edges are less sure.", "The Fermi level has reached r²SCAN's own conduction band, whose carriers hold it back, so the barriers are less sure. The edges are read just behind the relaxed atoms.", "A negative barrier's size isn't reliable, since the edges were corrected after the charge had settled, and the k-mesh misses the band's extremum. It means that there is little or no barrier, and that the other is about the gap.", "The joined cell has rearranged, moving an atom of Si in TiSi₂ by 2.6 Å, and another search could end elsewhere.", "Alone, the slab of TiSi₂ has rearranged, moving an atom of Si by 1.5 Å. Its bare levels are that slab's, and the work is measured against it."]}, "run_times": ["structure search with the learned potential PET-MAD and D3 (246 atoms): 554 s on 16 vCPUs (AMD EPYC).", "r²SCAN+rVV10 potentials and edges of a bulk crystal in our DFT code (4 atoms): 4 s on 16 vCPUs (AMD EPYC).", "HSE06 band edges of a bulk crystal in our DFT code (4 atoms): 6 s on 16 vCPUs (AMD EPYC).", "r²SCAN+rVV10 relaxation of a slab in our DFT code, 3 runs (90 to 246 atoms): 143 to 597 s each on 16 vCPUs (Intel Xeon).", "r²SCAN+rVV10 single point of a slab in our DFT code (246 atoms): 562 s on 60 vCPUs (Intel Xeon).", "r²SCAN+rVV10 single point of a slab in our DFT code, 2 runs (90 to 156 atoms): 82 to 342 s each on 16 vCPUs (Intel Xeon)."]}